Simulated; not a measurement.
{"series": "Adsorption of the metal carbonyls on hydroxylated monoclinic HfO₂(-111), with 2.3 terminal OH and 2.3 bridging OH per nm²", "what_changes": "the metal", "about": "These values are gathered from the members' own records, and the series may have further members that aren't given here. A pair of members is compared in the methods that have both. The methods disagree on it if two put it in opposite orders, each by more than any stated margin, and it's otherwise too close to tell if one is within that margin. Signs are counted likewise. A percentage is null where the mean size is within the margin. Agreement between methods doesn't show that they're right.", "quantities": [{"quantity": "adsorption energy, in eV", "methods_and_checks": ["Plane-wave PAW DFT, with one adsorbate in a periodic slab's cell. A learned potential proposed the poses, r²SCAN+rVV10 relaxed the best, and the other functionals took its lowest structure, which they relaxed again on metals and left as it was elsewhere, so another form may be lower in them. Each value is for the lowest structure found in which the adsorbate stays whole, counted from the clean slab and the free adsorbate, and is negative for binding. A member that reacted in every start, or in effect in its lowest structure, is missing. Reactions weren't searched for and no barrier was calculated, so a member with no remark on a lower product may be only metastable too. Members can also differ in their cell, as each one's coverage shows, and unlike surfaces in their slab's thickness and in how fully they're ended."], "members": [{"member": "Cr(CO)6", "note": "0.8 per nm²; O bonded to the surface's Hf at 2.11 Å, hydrogen-bonded, with 1 Hf–O and 1 O–H bonds of the slab opened, reaching below the outermost atoms; its class is unchecked against measurements", "r²SCAN+rVV10": -1.23, "rev-vdW-DF2": -0.78, "RPBE-D3": -0.42, "HSE06-D3": -1.18, "ωB97M-V": -0.94}, {"member": "Mo(CO)6", "note": "0.8 per nm²; O bonded to the surface's Hf at 2.22 Å, hydrogen-bonded, with 1 O–H bond of the slab opened; its class is unchecked against measurements", "r²SCAN+rVV10": -1.2, "rev-vdW-DF2": -0.75, "RPBE-D3": -0.38, "HSE06-D3": -1.21, "ωB97M-V": -0.97}, {"member": "W(CO)6", "note": "0.8 per nm²; O bonded to the surface's Hf at 2.22 Å, hydrogen-bonded, with 1 O–H bond of the slab opened; its class is unchecked against measurements", "r²SCAN+rVV10": -1.26, "rev-vdW-DF2": -0.8, "RPBE-D3": -0.42, "HSE06-D3": -1.3, "ωB97M-V": -1.08}], "agreement": {"margin": 0.05, "all methods": {"on_each_member's_sign": {"agree": 3, "disagree": 0}, "on_each_pair's_order": {"agree": 0, "disagree": 0, "too_close_to_tell": 3}}, "rev-vdW-DF2 against r²SCAN+rVV10": {"on_each_member's_sign": {"agree": 3, "disagree": 0}, "on_each_pair's_order": {"agree": 0, "disagree": 0, "too_close_to_tell": 3}, "mean_difference": 0.453, "mean_absolute_difference_as_percent_of_the_mean_size": 36.9, "mean_absolute_difference_in_changes_between_members_as_percent_of_their_mean_size": null}, "RPBE-D3 against r²SCAN+rVV10": {"on_each_member's_sign": {"agree": 3, "disagree": 0}, "on_each_pair's_order": {"agree": 0, "disagree": 0, "too_close_to_tell": 3}, "mean_difference": 0.823, "mean_absolute_difference_as_percent_of_the_mean_size": 66.9, "mean_absolute_difference_in_changes_between_members_as_percent_of_their_mean_size": null}, "HSE06-D3 against r²SCAN+rVV10": {"on_each_member's_sign": {"agree": 3, "disagree": 0}, "on_each_pair's_order": {"agree": 1, "disagree": 0, "too_close_to_tell": 2}, "mean_difference": 0.0, "mean_absolute_difference_as_percent_of_the_mean_size": 2.7, "mean_absolute_difference_in_changes_between_members_as_percent_of_their_mean_size": null}, "ωB97M-V against r²SCAN+rVV10": {"on_each_member's_sign": {"agree": 3, "disagree": 0}, "on_each_pair's_order": {"agree": 1, "disagree": 0, "too_close_to_tell": 2}, "mean_difference": 0.233, "mean_absolute_difference_as_percent_of_the_mean_size": 19.0, "mean_absolute_difference_in_changes_between_members_as_percent_of_their_mean_size": null}}}]}